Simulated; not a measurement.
{"formula": "Zr5Sn3Te", "space_group": "P6_3/mcm", "property": "Bader charges", "method": {"name": "r²SCAN, with Bader's analysis of the density", "program": "our DFT code", "known_error": "In our tests on over 100 crystals, our DFT code's and VASP's mean charges of an element differed by 0.01 e in the median, and by about 0.3 e at most, in perchlorates, where our DFT code's match a calculation with all the electrons."}, "notes": ["Sites are numbered by element in the order of the structure's list, and are given only where an element's atoms differ by 0.05 e or more.", "A Bader charge is not an oxidation state: in a salt it's usually smaller, and in an alloy it also counts how the atoms share the space.", "Our own script averages the atoms' charges, and gives any maximum of the density on a bond between two like atoms of a non-metal or metalloid to those atoms.", "Electrons between the atoms, as in an electride, count as an atom's unless the density has a maximum there.", "The values leave out spin–orbit coupling."], "structure": {"cell": {"a": 8.755, "c": 6.117}, "sites": [["Zr", "4d", "1/3", "2/3", 0], ["Zr", "6g", 0.2782, 0, 0.25], ["Sn", "6g", 0.6095, 0, 0.25], ["Te", "2b", 0, 0, 0]], "relaxed_in": "r²SCAN", "starting_structure": "a guess, made by putting other elements into another crystal's structure, and relaxing or resizing it with learned potentials"}, "values": {"mean_charges_e": {"Zr": 1.14, "Sn": -1.54, "Te": -1.09}, "charges_of_unlike_sites_e": {"Zr1": 1.01, "Zr2": 1.23}, "mean_basin_volumes_Å3": {"Zr": 17.3, "Sn": 30.1, "Te": 26.1}}, "ground_state": {"method": "r²SCAN", "program": "our DFT code", "energy_above_hull_meV_per_atom": 47, "magnetic_order": "none"}, "run_times": {"this_property": ["Our DFT code, r²SCAN single point with Bader charges (18 atoms, 288 k-points): 24 s on 16 vCPUs (Intel Xeon)."]}}